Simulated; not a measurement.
{"series": "Adsorption of aromatic rings on amorphous HfO₂ with 6.7 OH per nm²", "what_changes": "the ring", "about": "These values are gathered from the members' own records, and the series may have further members that aren't given here. A pair of members is compared in the methods that have both. The methods disagree on it if two put it in opposite orders, each by more than any stated margin, and it's otherwise too close to tell if one is within that margin. Signs are counted likewise. A percentage is null where the mean size is within the margin. Agreement between methods doesn't show that they're right.", "quantities": [{"quantity": "adsorption energy, in eV", "methods_and_checks": ["Plane-wave PAW DFT, with one adsorbate in a periodic slab's cell. A learned potential proposed the poses, r²SCAN+rVV10 relaxed the best, and the other functionals took its lowest structure, which they relaxed again on metals and left as it was elsewhere, so another form may be lower in them. Each value is for the lowest structure found in which the adsorbate stays whole, counted from the clean slab and the free adsorbate, and is negative for binding. A member that reacted in every start, or in effect in its lowest structure, is missing. Reactions weren't searched for and no barrier was calculated, so a member with no remark on a lower product may be only metastable too. Members can also differ in their cell, as each one's coverage shows, and unlike surfaces in their slab's thickness and in how fully they're ended."], "members": [{"member": "C6H6", "note": "0.8 per nm²; no bond to the surface, reaching below the outermost atoms; its class is unchecked against measurements", "r²SCAN+rVV10": -0.73, "rev-vdW-DF2": -0.59, "RPBE-D3": -0.77, "HSE06-D3": -0.89, "ωB97M-V": -0.77}, {"member": "pyridine", "note": "0.8 per nm²; N bonded to the surface's Hf at 2.52 Å, reaching below the outermost atoms; its class is unchecked against measurements", "r²SCAN+rVV10": -1.37, "rev-vdW-DF2": -1.19, "RPBE-D3": -1.26, "HSE06-D3": -1.48, "ωB97M-V": -1.47}, {"member": "pyrrole", "note": "0.8 per nm²; C partly bonded to the surface's Hf at 2.97 Å, reaching below the outermost atoms; its class is unchecked against measurements", "r²SCAN+rVV10": -0.88, "rev-vdW-DF2": -0.7, "RPBE-D3": -0.77, "HSE06-D3": -0.96, "ωB97M-V": -0.97}, {"member": "thiophene", "note": "0.8 per nm²; S partly bonded to the surface's Hf at 3.23 Å, reaching below the outermost atoms; its class is unchecked against measurements", "r²SCAN+rVV10": -0.78, "rev-vdW-DF2": -0.63, "RPBE-D3": -0.75, "HSE06-D3": -0.97, "ωB97M-V": -0.86}, {"member": "imidazole", "note": "0.8 per nm²; N bonded to the surface's Hf at 2.45 Å, hydrogen-bonded, reaching below the outermost atoms; its class is unchecked against measurements", "r²SCAN+rVV10": -1.52, "rev-vdW-DF2": -1.34, "RPBE-D3": -1.36, "HSE06-D3": -1.57, "ωB97M-V": -1.63}, {"member": "triazole", "note": "0.8 per nm²; N bonded to the surface's Hf at 2.46 Å, reaching below the outermost atoms; its class is unchecked against measurements", "r²SCAN+rVV10": -1.51, "rev-vdW-DF2": -1.31, "RPBE-D3": -1.3, "HSE06-D3": -1.51, "ωB97M-V": -1.59}, {"member": "benzotriazole", "note": "0.8 per nm²; N bonded to the surface's Hf at 2.59 Å, hydrogen-bonded, reaching below the outermost atoms; its class is unchecked against measurements", "r²SCAN+rVV10": -1.59, "rev-vdW-DF2": -1.34, "RPBE-D3": -1.26, "HSE06-D3": -1.65, "ωB97M-V": -1.64}], "agreement": {"margin": 0.05, "all methods": {"on_each_member's_sign": {"agree": 7, "disagree": 0}, "on_each_pair's_order": {"agree": 13, "disagree": 1, "too_close_to_tell": 7}}, "rev-vdW-DF2 against r²SCAN+rVV10": {"on_each_member's_sign": {"agree": 7, "disagree": 0}, "on_each_pair's_order": {"agree": 17, "disagree": 0, "too_close_to_tell": 4}, "mean_difference": 0.183, "mean_absolute_difference_as_percent_of_the_mean_size": 15.3, "mean_absolute_difference_in_changes_between_members_as_percent_of_their_mean_size": 9.2}, "RPBE-D3 against r²SCAN+rVV10": {"on_each_member's_sign": {"agree": 7, "disagree": 0}, "on_each_pair's_order": {"agree": 13, "disagree": 1, "too_close_to_tell": 7}, "mean_difference": 0.13, "mean_absolute_difference_as_percent_of_the_mean_size": 11.8, "mean_absolute_difference_in_changes_between_members_as_percent_of_their_mean_size": 32.4}, "HSE06-D3 against r²SCAN+rVV10": {"on_each_member's_sign": {"agree": 7, "disagree": 0}, "on_each_pair's_order": {"agree": 17, "disagree": 0, "too_close_to_tell": 4}, "mean_difference": -0.0929, "mean_absolute_difference_as_percent_of_the_mean_size": 7.8, "mean_absolute_difference_in_changes_between_members_as_percent_of_their_mean_size": 17.9}, "ωB97M-V against r²SCAN+rVV10": {"on_each_member's_sign": {"agree": 7, "disagree": 0}, "on_each_pair's_order": {"agree": 17, "disagree": 0, "too_close_to_tell": 4}, "mean_difference": -0.0786, "mean_absolute_difference_as_percent_of_the_mean_size": 6.6, "mean_absolute_difference_in_changes_between_members_as_percent_of_their_mean_size": 6.8}}}]}